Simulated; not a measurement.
{"material": "Pm-3m YPt₃(110) on F-43m AlAs(110)", "family": "metals on semiconductors and insulators", "design": {"substrate": "AlAs", "film": "YPt3", "fit": 1}, "method": "One abrupt interface between two stoichiometric slabs in vacuum, at 0 K, with the film strained to the substrate. Indices are on the axes of each space group's standard setting. Each crystal was relaxed beforehand in r²SCAN+rVV10 in VASP. The learned potential PET-MAD ranked its faces and endings, and with D3 chose the arrangement, and but for magnetic metals and some other magnets set the film's thinning and inner displacements and each slab's far face, which DFT holds as they are. r²SCAN+rVV10 in our DFT code (PAW, 480 eV, dipole correction) relaxed up to 6 Å on each side of the interface, and the same atoms of each slab alone, for up to three pairs of endings. The values are those of the pair with the highest work of separation less the cost of its two cuts, which is the potential's less what the bare slabs gain in DFT. Band edges are those of the unstrained bulk crystals in HSE06, plus any spin–orbit shift from r²SCAN in VASP, lined up by the atoms' potentials in each slab's middle, and followed to the interface along any field there.", "check_against_measurements": {"summary": "The barriers were compared with published measurements on 249 pairs, whatever face was measured and with a pair's two barriers related by its measured gap, and were 0.45 eV off for electrons and 0.53 for holes (root mean square), with the largest misses on wide gaps. Their differences between two substrates under one metal beat predicting none, though for electrons only narrowly without the gaps of over 5 eV, but those between two metals on one substrate didn't: they were 0.44 eV off against 0.38, though 70% of those measured at 0.2 eV or more had the right sign. The works were compared with those of 62 pairs, mostly from liquid drops on ceramics or glass and then raised by 28% (the median by which the solid metals' calculated surface energies exceed their liquids' measured surface tensions), and were 0.76 J/m² too high on average, most of all on nitrides, SiC and diamond, and their differences were worse than predicting none (1.04 against 0.54 J/m²). The dipole is unchecked. Where two metals' barriers were calculated to differ by 0.65 eV or more, the measured difference was typically a third of that, so a ranking of metals is the calculation's, and may not hold in real contacts. The 25 electron barriers that were calculated at 0.6 eV or less, with 1.5 eV or more for holes, were 0.5 eV too low on average. About a fifth of the library was added after this comparison: most of its magnets, ordered alloys and semimetals, every crystal of over 24 atoms, and those with Pr, Nd or a noble gas. Eleven electron barriers with those metals, seven of them Cr's, were then 0.77 eV off, or 0.43 without Cr on BN, which was 2.2 eV too low. Three more were stopped unfinished.", "properties": {"electron barrier": {"bar": "missed, with an error in a change of substrate of 0.63 eV, against a bar of 0.40 and 1.31 for predicting no change", "least_change_taken_as_resolved": "0.65 eV"}, "hole barrier": {"bar": "missed, with an error in a change of substrate of 0.80 eV, against a bar of 0.40 and 1.71 for predicting no change", "least_change_taken_as_resolved": "0.8 eV"}}, "failed": {"a barrier's change between two metals on one substrate": "an error of 0.44 eV, against a bar of 0.40 and 0.38 for predicting no change", "work of separation": "an error in a change of 1.04 J/m², against a bar of 0.45 and 0.54 for predicting no change"}}, "known_limit": "Against measurements of liquid metals on crystals with a gap, this method's works of separation did worse than predicting no change. They are those of ideal, clean faces, and can be many times the measured ones, above all on diamond, SiC and nitrides. Our DFT code often warns that a k-mesh, which is shifted off Γ, lacks the crystal's symmetry. For 107 bulk crystals with that warning, the HSE06 gaps were within 0.1 eV of VASP's. Its effect on the slabs is untested.", "warnings": ["Nothing tests how far the two crystals would react in time, or whether this interface could be grown. Other faces, endings or oxygen contents can give very different values."], "substrate": {"formula": "AlAs", "space_group": "F-43m", "lattice_lengths_A": [5.667, 5.667, 5.667], "face": "(110)", "cells_in_the_ending": 1, "outer_planes_before_relaxing": "AlAs, AlAs at 2.0 Å", "on_the_relaxed_bare_face": "each element's outermost atom lies at a depth of 0.0 Å for As and 0.7 Å for Al", "hse06_gap_eV": 1.98, "r2scan_rvv10_gap_without_spin_orbit_coupling_eV": 1.76, "spin_orbit_coupling_included": true, "bare_ionisation_energy_eV": 5.74, "bare_electron_affinity_eV": 3.76}, "film": {"formula": "YPt3", "space_group": "Pm-3m", "lattice_lengths_A": [4.088, 4.088, 4.088], "face": "(110)", "cells_in_the_ending": 1, "outer_planes_before_relaxing": "Pt₂, YPt at 1.4 Å, Pt₂ at 2.9 Å", "on_the_relaxed_bare_face": "each element's outermost atom lies at a depth of 0.0 Å for Pt and 1.3 Å for Y", "note": "The lattice lengths are the unstrained crystal's, and the bare levels the strained film's.", "bare_work_function_eV": 5.02}, "fit": "1 cell of YPt₃(110) on 1 of AlAs(110), with [001] along [1-10], in 22.7 Å² and 34 atoms; the film is strained by −2.0% and −2.0% in the plane and +2.1% along its normal", "values": {"electron_barrier_eV": 1.14, "hole_barrier_eV": 0.84, "work_of_separation_J_per_m2": 3.11, "shortest_distance_across_A": 2.39, "interface_dipole_eV": 0.12}, "standard_errors": {}, "definitions": {"electron_barrier_eV": "The substrate's conduction edge less the Fermi level.", "hole_barrier_eV": "The Fermi level less the substrate's valence edge.", "work_of_separation_J_per_m2": "The energy to part the interface into two relaxed slabs, with the film still strained.", "shortest_distance_across_A": "The shortest distance between an atom of the substrate and one of the film.", "interface_dipole_eV": "How far joining raises the film's levels against the substrate's, from where a common vacuum level puts them."}, "search": ["the learned potential PET-MAD, with D3's dispersion, relaxed 32 placings of 3 pairs of endings, and has a work of separation of 3.24 J/m² for this one", "AlAs ends, before relaxing and in one cell of its face, in AlAs, AlAs at 2.0 Å", "YPt₃ ends, before relaxing and in one cell of its face, in Pt₂, YPt at 1.4 Å, Pt₂ at 2.9 Å"], "other_endings": ["in the same DFT with YPt₃ ending in Pt, YPt at 1.4 Å, Pt₂ at 2.9 Å (the cut goes through a plane of Pt₂, and leaves it partly filled, with Pt), which ranks 0.58 J/m² behind: electron barrier 1.41 eV, hole barrier 0.57 eV, dipole −0.98 eV and work of separation 2.55 J/m², with a bare work function of 4.20 eV for YPt₃ and Pt–Al nearest across (its joined cell's furthest atom, of Al, moved 0.41 Å)", "in the same DFT with YPt₃ ending in YPt, Pt₂ at 1.4 Å, YPt at 2.9 Å, which ranks 1.24 J/m² behind: electron barrier 1.24 eV, hole barrier 0.74 eV, dipole −1.94 eV and work of separation 1.87 J/m², with a bare work function of 3.07 eV for YPt₃ and Pt–As nearest across (its joined cell's furthest atom, of As, moved 0.57 Å)"], "bonding": "shortest distance across 2.39 Å (Pt–As, the film's atom first); contacts within 1.17 times their covalent radii and 0.7 Å of both atoms' shortest: Pt–As 8.8 per nm² at 2.39–2.40 Å, Pt–Al 22.0 per nm² at 2.52–2.69 Å", "structure": {"cell_A": [[4.007, 0.0, 0.0], [0.0, 5.667, 0.0], [0.0, 0.0, 43.2]], "symbols": "Al As Al As Al As Al As Al As Al As Al As Al As Al As Y Pt Pt Pt Y Pt Pt Pt Y Pt Pt Pt Y Pt Pt Pt", "substrate_atoms": 18, "positions_from_the_learned_potential_A": [[4.0, 5.24, 8.21], [2.0, 4.08, 7.53], [2.0, 2.85, 9.65], [4.01, 1.43, 9.77], [0.0, 5.65, 11.77], [2.0, 4.22, 11.73], [2.0, 2.83, 13.75], [0.0, 1.42, 13.75], [0.0, 0.0, 15.76], [2.0, 4.25, 15.76], [2.0, 2.83, 17.76], [0.0, 1.42, 17.76], [0.01, 5.66, 19.77], [2.01, 4.28, 19.73], [1.99, 2.82, 21.67], [0.0, 1.41, 21.77], [4.0, 1.01, 24.22], [2.87, 4.02, 23.62], [3.99, 1.12, 35.67], [4.0, 3.95, 35.42], [1.99, 5.4, 34.25], [1.99, 2.51, 34.25], [4.0, 3.96, 32.64], [4.0, 1.12, 32.75], [2.0, 2.53, 31.2], [1.99, 5.38, 31.2], [4.0, 1.12, 29.74], [4.0, 3.96, 29.7], [2.0, 5.36, 28.24], [2.0, 2.54, 28.25], [4.0, 3.95, 26.73], [0.02, 1.13, 26.79], [2.0, 2.47, 25.24], [1.96, 5.48, 25.28]], "relaxed_positions_A": [[4.0, 5.24, 8.21], [2.0, 4.08, 7.53], [2.0, 2.85, 9.65], [4.01, 1.43, 9.77], [0.0, 5.65, 11.77], [2.0, 4.22, 11.73], [2.0, 2.83, 13.75], [0.0, 1.42, 13.75], [0.0, 0.0, 15.76], [2.0, 4.25, 15.76], [2.0, 2.83, 17.76], [0.0, 1.42, 17.76], [0.01, 5.66, 19.77], [2.01, 4.27, 19.74], [2.01, 2.81, 21.69], [0.02, 1.4, 21.78], [3.98, 1.0, 24.24], [2.87, 4.08, 23.65], [3.98, 1.15, 35.69], [3.99, 3.98, 35.45], [1.98, 5.42, 34.28], [1.98, 2.54, 34.28], [3.98, 3.98, 32.67], [3.98, 1.15, 32.77], [1.98, 2.56, 31.23], [1.98, 5.4, 31.22], [3.99, 1.14, 29.79], [3.98, 3.98, 29.71], [1.99, 5.39, 28.25], [1.99, 2.56, 28.27], [3.98, 3.96, 26.78], [-0.02, 1.15, 26.83], [1.99, 2.49, 25.21], [1.93, 5.5, 25.32]], "largest_force_eV_per_A": 0.015}, "run_times": ["structure search with the learned potential PET-MAD and D3 (34 atoms): 119 s on 16 vCPUs (AMD EPYC).", "r²SCAN+rVV10 potentials and edges of a bulk crystal in our DFT code (2 atoms): 4 s on 16 vCPUs (AMD EPYC).", "HSE06 band edges of a bulk crystal in our DFT code (2 atoms): 6 s on 16 vCPUs (AMD EPYC).", "r²SCAN+rVV10 relaxation of a slab in our DFT code, 7 runs (16 to 34 atoms): 19 to 82 s each on 16 vCPUs (AMD EPYC).", "r²SCAN+rVV10 single point of a slab in our DFT code, 7 runs (16 to 34 atoms): 13 to 41 s each on 16 vCPUs (AMD EPYC)."]}